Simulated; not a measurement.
{"formula": "SrCa2Au4", "space_group": "Immm", "property": "Bader charges", "method": {"name": "r²SCAN, with Bader's analysis of the density", "program": "our DFT code", "known_error": "In our tests on over 100 crystals, our DFT code's and VASP's mean charges of an element differed by 0.01 e in the median, and by about 0.3 e at most, in perchlorates, where our DFT code's match a calculation with all the electrons."}, "notes": ["Sites are numbered by element in the order of the structure's list, and are given only where an element's atoms differ by 0.05 e or more.", "A Bader charge is not an oxidation state: in a salt it's usually smaller, and in an alloy it also counts how the atoms share the space.", "Our own script averages the atoms' charges, and gives any maximum of the density on a bond between two like atoms of a non-metal or metalloid to those atoms.", "Electrons between the atoms, as in an electride, count as an atom's unless the density has a maximum there.", "The values leave out spin–orbit coupling."], "structure": {"cell": {"a": 4.019, "b": 4.485, "c": 19.822}, "sites": [["Sr", "2a", 0, 0, 0], ["Ca", "4j", 0.5, 0, 0.3123], ["Au", "4i", 0, 0, 0.4301], ["Au", "4j", 0.5, 0, 0.1572]], "relaxed_in": "r²SCAN", "starting_structure": "a guess, made by putting other elements into another crystal's structure, and relaxing or resizing it with learned potentials"}, "values": {"mean_charges_e": {"Sr": 1.47, "Ca": 1.41, "Au": -1.07}, "charges_of_unlike_sites_e": {"Au1": -0.91, "Au2": -1.23}, "mean_basin_volumes_Å3": {"Sr": 19.4, "Ca": 14.4, "Au": 32.6}}, "ground_state": {"method": "r²SCAN", "program": "our DFT code", "energy_above_hull_meV_per_atom": 0, "magnetic_order": "none"}, "run_times": {"this_property": ["Our DFT code, r²SCAN single point with Bader charges (7 atoms, 512 k-points): 29 s on 4 vCPUs (AMD EPYC)."]}}